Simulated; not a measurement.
{"material": "Ibam SiS₂(010) on P-4m2 InGaAs₂(112) [zincblende (110)]", "family": "junctions of semiconductors and insulators", "design": {"substrate": "InGaAs2", "film": "SiS2", "fit": 1}, "method": "One abrupt interface between two stoichiometric slabs in vacuum, at 0 K, with the film strained to the substrate. Indices are on the axes of each space group's standard setting. Each crystal was relaxed beforehand in r²SCAN+rVV10 in VASP. The learned potential PET-MAD ranked its faces and endings, and with D3 chose the arrangement, and but for magnetic metals and some other magnets set the film's thinning and inner displacements and each slab's far face, which DFT holds as they are. r²SCAN+rVV10 in our DFT code (PAW, 480 eV, dipole correction) relaxed up to 6 Å on each side of the interface, and the same atoms of each slab alone, for up to three pairs of endings. The values are those of the pair with the highest work of separation less the cost of its two cuts, which is the potential's less what the bare slabs gain in DFT. Band edges are those of the unstrained bulk crystals in HSE06, plus any spin–orbit shift from r²SCAN in VASP, lined up by the atoms' potentials in each slab's middle, and followed to the interface along any field there.", "check_against_measurements": {"summary": "The valence offsets were compared with published measurements on 103 pairs, whatever face was measured, and the conduction offsets on 40, many of them derived from measured gaps. They were 0.91 and 0.93 eV off (root mean square). Half of the valence offsets were within 0.38 eV, but 19 missed by over 1 eV, and the worst by 3.9 eV. Sorted afterwards, those with a face that is said to be made neutral by a partly filled plane, or with a warning of a field, did no better than predicting no change, and those with a gap of over 6 eV were about 1.2 eV off. The work and the dipole are unchecked. About a fifth of the library was added after this comparison: most of its magnets, ordered alloys and semimetals, every crystal of over 24 atoms, and those with Pr, Nd or a noble gas.", "properties": {"valence offset": {"bar": "missed, with a mean error in a change of 0.92 eV, against a bar of 0.35 and 1.76 for predicting no change", "least_change_taken_as_resolved": "0.95 eV"}, "conduction offset": {"bar": "missed, with a mean error in a change of 0.70 eV, against a bar of 0.35 and 1.42 for predicting no change", "least_change_taken_as_resolved": "0.95 eV"}}}, "known_limit": "Our DFT code often warns that a k-mesh, which is shifted off Γ, lacks the crystal's symmetry. For 107 bulk crystals with that warning, the HSE06 gaps were within 0.1 eV of VASP's. Its effect on the slabs is untested.", "warnings": ["InGaAs₂ is a small ordered cell, which stands for a crystal whose mixed atoms are usually disordered. Its gap and band edges may differ from a random one's by a few tenths of an eV.", "Nothing tests how far the two crystals would react in time, or whether this interface could be grown. Other faces, endings or oxygen contents can give very different values."], "substrate": {"formula": "InGaAs2", "space_group": "P-4m2", "lattice_lengths_A": [4.129, 4.129, 5.929], "face": "(112)", "cells_in_the_ending": 1, "outer_planes_before_relaxing": "InGaAs₂, InGaAs₂ at 2.2 Å", "on_the_relaxed_bare_face": "each element's outermost atom lies at a depth of 0.0 Å for As, 0.7 Å for In and 0.8 Å for Ga", "hse06_gap_eV": 0.56, "r2scan_rvv10_gap_without_spin_orbit_coupling_eV": 0.33, "spin_orbit_coupling_included": true, "bare_ionisation_energy_eV": 5.05, "bare_electron_affinity_eV": 4.49}, "film": {"formula": "SiS2", "space_group": "Ibam", "lattice_lengths_A": [5.58, 9.494, 5.525], "face": "(010)", "cells_in_the_ending": 1, "outer_planes_before_relaxing": "S₂, Si₂ at 1.1 Å, S₂ at 2.3 Å", "on_the_relaxed_bare_face": "each element's outermost atom lies at a depth of 0.0 Å for S and 1.1 Å for Si", "note": "The lattice lengths are the unstrained crystal's, and the bare levels the strained film's.", "hse06_gap_eV": 3.88, "r2scan_rvv10_gap_without_spin_orbit_coupling_eV": 3.13, "spin_orbit_coupling_included": false, "bare_ionisation_energy_eV": 6.88, "bare_electron_affinity_eV": 3.0}, "fit": "3 cells of SiS₂(010) on 2 of InGaAs₂(112), with [100] along [1-10], in 97.2 Å² and 160 atoms; the film is strained by +4.7% and +0.4% in the plane and −3.9% along its normal", "values": {"valence_offset_eV": -2.0, "conduction_offset_eV": 1.32, "work_of_separation_J_per_m2": 0.18, "shortest_distance_across_A": 3.4, "interface_dipole_eV": -0.17, "alignment": "straddling (type I), with the lower conduction edge in InGaAs₂ and the higher valence edge in InGaAs₂"}, "standard_errors": {}, "definitions": {"valence_offset_eV": "The film's valence edge less the substrate's.", "conduction_offset_eV": "The film's conduction edge less the substrate's.", "work_of_separation_J_per_m2": "The energy to part the interface into two relaxed slabs, with the film still strained.", "shortest_distance_across_A": "The shortest distance between an atom of the substrate and one of the film.", "interface_dipole_eV": "How far joining raises the film's levels against the substrate's, from where a common vacuum level puts them."}, "search": ["the learned potential PET-MAD, with D3's dispersion, relaxed 32 placings, and has a work of separation of 0.18 J/m² for this one", "InGaAs₂ ends, before relaxing and in one cell of its face, in InGaAs₂, InGaAs₂ at 2.2 Å", "SiS₂ ends, before relaxing and in one cell of its face, in S₂, Si₂ at 1.1 Å, S₂ at 2.3 Å", "InGaAs₂'s indices are on its ordered cell's axes, and its (112) is the (110) face of its parent zincblende"], "other_endings": [], "bonding": "shortest distance across 3.40 Å (S–As, the film's atom first); contacts within 1.17 times their covalent radii and 0.7 Å of both atoms' shortest: none", "structure": {"cell_A": [[5.839, 0.0, 0.0], [0.0, 16.643, 0.0], [0.0, 0.0, 53.76]], "symbols": "As In Ga As As In Ga As As In Ga As As In Ga As As In Ga As As In Ga As As In Ga As As In Ga As As In Ga As As In Ga As As In Ga As As In Ga As As In Ga As As In Ga As As In Ga As As In Ga As As In Ga As As In Ga As As In Ga As As In Ga As As In Ga As As In Ga As S S Si Si S S S S Si Si S S S S Si Si S S S S Si Si S S S S Si Si S S S S Si Si S S S S Si Si S S S S Si Si S S S S Si Si S S S S Si Si S S S S Si Si S S S S Si Si S S", "substrate_atoms": 88, "positions_from_the_learned_potential_A": [[4.31, 1.68, 6.71], [5.43, 3.92, 7.45], [5.42, 8.0, 7.52], [4.08, 6.08, 6.87], [1.47, 7.96, 9.05], [2.94, 1.8, 8.99], [2.93, 5.97, 9.06], [1.48, 3.97, 9.22], [4.37, 5.92, 11.1], [5.82, 8.09, 11.22], [5.82, 3.9, 11.22], [4.33, 1.92, 11.25], [1.46, 3.85, 13.19], [2.92, 6.02, 13.28], [2.92, 1.86, 13.28], [1.46, 8.18, 13.36], [4.38, 1.8, 15.27], [5.84, 3.97, 15.36], [-0.0, 8.13, 15.36], [4.38, 6.13, 15.44], [1.46, 8.08, 17.35], [2.92, 1.92, 17.44], [2.92, 6.08, 17.44], [1.46, 4.09, 17.52], [4.38, 6.03, 19.43], [-0.0, 8.19, 19.52], [5.84, 4.03, 19.52], [4.38, 2.04, 19.6], [1.46, 3.98, 21.51], [2.92, 6.15, 21.6], [2.92, 1.98, 21.6], [1.46, 8.31, 21.68], [4.34, 1.92, 23.62], [5.81, 4.07, 23.64], [5.83, 8.26, 23.67], [4.37, 6.25, 23.76], [1.48, 8.19, 25.67], [2.93, 2.05, 25.85], [2.92, 6.18, 25.79], [1.44, 4.2, 25.81], [4.05, 6.08, 27.98], [5.43, 16.57, 27.45], [5.4, 4.15, 27.35], [4.25, 2.16, 28.13], [4.31, 10.0, 6.71], [5.43, 12.24, 7.45], [5.42, 16.32, 7.52], [4.08, 14.4, 6.87], [1.47, 16.28, 9.05], [2.94, 10.12, 8.99], [2.93, 14.29, 9.06], [1.48, 12.29, 9.22], [4.37, 14.24, 11.1], [5.82, 16.42, 11.22], [5.82, 12.22, 11.22], [4.33, 10.24, 11.25], [1.46, 12.17, 13.19], [2.92, 14.34, 13.28], [2.92, 10.18, 13.28], [1.46, 16.5, 13.36], [4.38, 10.13, 15.27], [5.84, 12.29, 15.36], [-0.0, 16.45, 15.36], [4.38, 14.46, 15.44], [1.46, 16.4, 17.35], [2.92, 10.24, 17.44], [2.92, 14.4, 17.44], [1.46, 12.41, 17.52], [4.38, 14.35, 19.43], [-0.0, 16.52, 19.52], [5.84, 12.35, 19.52], [4.38, 10.36, 19.6], [1.46, 12.3, 21.51], [2.92, 14.47, 21.6], [2.92, 10.31, 21.6], [1.46, 16.63, 21.68], [4.34, 10.24, 23.63], [5.83, 12.39, 23.66], [5.83, 16.57, 23.67], [4.38, 14.57, 23.77], [1.47, 16.51, 25.67], [2.97, 10.34, 25.9], [2.96, 14.52, 25.82], [1.52, 12.52, 25.8], [4.13, 14.38, 28.0], [5.44, 8.22, 27.46], [5.49, 12.48, 27.34], [4.36, 10.49, 28.16], [5.22, 15.31, 47.05], [2.91, 1.44, 47.05], [4.07, 2.82, 45.91], [4.07, 0.05, 45.91], [2.9, 15.31, 44.79], [5.24, 1.44, 44.79], [2.33, 1.44, 42.35], [5.8, 15.31, 42.35], [1.15, 0.05, 41.25], [1.15, 2.83, 41.25], [5.8, 1.44, 40.15], [2.34, 15.31, 40.14], [5.25, 15.31, 37.79], [2.88, 1.44, 37.79], [4.07, 2.83, 36.69], [4.07, 0.05, 36.69], [2.88, 15.31, 35.58], [5.26, 1.44, 35.58], [2.26, 1.53, 33.19], [0.06, 15.19, 33.26], [1.1, 0.05, 32.17], [0.97, 2.82, 32.07], [5.61, 1.34, 31.12], [1.98, 4.18, 30.76], [5.22, 4.21, 47.05], [2.91, 6.99, 47.05], [4.07, 8.37, 45.91], [4.07, 5.6, 45.91], [2.9, 4.21, 44.79], [5.24, 6.99, 44.79], [2.33, 6.99, 42.35], [5.8, 4.21, 42.35], [1.15, 5.6, 41.25], [1.15, 8.37, 41.25], [5.8, 6.99, 40.15], [2.34, 4.21, 40.14], [5.25, 4.21, 37.79], [2.88, 6.99, 37.79], [4.07, 8.37, 36.69], [4.07, 5.6, 36.69], [2.88, 4.21, 35.58], [5.26, 6.99, 35.58], [2.25, 6.91, 33.12], [5.69, 4.23, 33.2], [0.99, 5.59, 32.01], [1.1, 8.37, 32.08], [5.66, 7.06, 30.98], [2.28, 9.66, 30.86], [5.22, 9.76, 47.05], [2.91, 12.53, 47.05], [4.07, 13.92, 45.91], [4.07, 11.15, 45.91], [2.9, 9.76, 44.79], [5.24, 12.53, 44.79], [2.33, 12.54, 42.35], [5.8, 9.76, 42.35], [1.15, 11.15, 41.25], [1.15, 13.92, 41.25], [5.8, 12.53, 40.15], [2.34, 9.76, 40.14], [5.25, 9.76, 37.79], [2.88, 12.54, 37.79], [4.07, 13.92, 36.69], [4.07, 11.15, 36.69], [2.88, 9.76, 35.58], [5.26, 12.53, 35.58], [2.47, 12.51, 33.05], [0.02, 9.85, 33.19], [1.23, 11.14, 31.98], [1.25, 13.93, 32.02], [0.11, 12.56, 30.83], [2.28, 15.43, 30.91]], "relaxed_positions_A": [[4.31, 1.68, 6.71], [5.43, 3.92, 7.45], [5.42, 8.0, 7.52], [4.08, 6.08, 6.87], [1.47, 7.96, 9.05], [2.94, 1.8, 8.99], [2.93, 5.97, 9.06], [1.48, 3.97, 9.22], [4.37, 5.92, 11.1], [5.82, 8.09, 11.22], [5.82, 3.9, 11.22], [4.33, 1.92, 11.25], [1.46, 3.85, 13.19], [2.92, 6.02, 13.28], [2.92, 1.86, 13.28], [1.46, 8.18, 13.36], [4.38, 1.8, 15.27], [5.84, 3.97, 15.36], [0.0, 8.13, 15.36], [4.38, 6.13, 15.44], [1.46, 8.08, 17.35], [2.92, 1.92, 17.44], [2.92, 6.08, 17.44], [1.46, 4.09, 17.52], [4.38, 6.03, 19.43], [0.0, 8.19, 19.52], [5.84, 4.03, 19.52], [4.38, 2.04, 19.6], [1.46, 3.98, 21.51], [2.92, 6.15, 21.6], [2.92, 1.98, 21.6], [1.46, 8.31, 21.68], [4.33, 1.91, 23.62], [5.8, 4.07, 23.64], [5.83, 8.26, 23.66], [4.37, 6.26, 23.76], [1.47, 8.18, 25.66], [2.92, 2.03, 25.85], [2.92, 6.19, 25.78], [1.45, 4.2, 25.8], [4.04, 6.07, 27.97], [5.43, 16.57, 27.46], [5.4, 4.16, 27.33], [4.27, 2.16, 28.11], [4.31, 10.0, 6.71], [5.43, 12.24, 7.45], [5.42, 16.32, 7.52], [4.08, 14.4, 6.87], [1.47, 16.28, 9.05], [2.94, 10.12, 8.99], [2.93, 14.29, 9.06], [1.48, 12.29, 9.22], [4.37, 14.24, 11.1], [5.82, 16.42, 11.22], [5.82, 12.22, 11.22], [4.33, 10.24, 11.25], [1.46, 12.17, 13.19], [2.92, 14.34, 13.28], [2.92, 10.18, 13.28], [1.46, 16.5, 13.36], [4.38, 10.13, 15.27], [5.84, 12.29, 15.36], [0.0, 16.45, 15.36], [4.38, 14.46, 15.44], [1.46, 16.4, 17.35], [2.92, 10.24, 17.44], [2.92, 14.4, 17.44], [1.46, 12.41, 17.52], [4.38, 14.35, 19.43], [0.0, 16.52, 19.52], [5.84, 12.35, 19.52], [4.38, 10.36, 19.6], [1.46, 12.3, 21.51], [2.92, 14.47, 21.6], [2.92, 10.31, 21.6], [1.46, 16.63, 21.68], [4.34, 10.24, 23.64], [5.83, 12.38, 23.66], [5.83, 16.57, 23.66], [4.39, 14.57, 23.77], [1.47, 16.5, 25.66], [2.97, 10.33, 25.91], [2.96, 14.53, 25.81], [1.53, 12.51, 25.8], [4.12, 14.37, 27.99], [5.44, 8.21, 27.47], [5.5, 12.48, 27.34], [4.38, 10.49, 28.15], [5.22, 15.31, 47.01], [2.91, 1.44, 47.01], [4.07, 2.82, 45.87], [4.07, 0.05, 45.87], [2.9, 15.31, 44.75], [5.24, 1.44, 44.75], [2.33, 1.44, 42.31], [5.8, 15.31, 42.31], [1.15, 0.05, 41.21], [1.15, 2.83, 41.21], [5.8, 1.44, 40.11], [2.34, 15.31, 40.11], [5.25, 15.31, 37.75], [2.88, 1.44, 37.75], [4.07, 2.82, 36.65], [4.07, 0.05, 36.65], [2.88, 15.31, 35.55], [5.26, 1.44, 35.54], [2.27, 1.52, 33.18], [0.05, 15.2, 33.26], [1.11, 0.05, 32.16], [0.99, 2.82, 32.07], [5.61, 1.34, 31.13], [2.01, 4.18, 30.77], [5.22, 4.21, 47.01], [2.91, 6.98, 47.01], [4.07, 8.37, 45.87], [4.07, 5.6, 45.87], [2.9, 4.21, 44.75], [5.24, 6.98, 44.75], [2.33, 6.99, 42.31], [5.8, 4.21, 42.31], [1.15, 5.6, 41.21], [1.15, 8.37, 41.21], [5.8, 6.99, 40.11], [2.34, 4.21, 40.11], [5.25, 4.21, 37.75], [2.88, 6.99, 37.75], [4.07, 8.37, 36.65], [4.07, 5.6, 36.65], [2.88, 4.21, 35.55], [5.26, 6.99, 35.54], [2.26, 6.92, 33.11], [5.7, 4.24, 33.21], [1.0, 5.59, 32.01], [1.1, 8.37, 32.07], [5.66, 7.05, 30.99], [2.27, 9.67, 30.85], [5.22, 9.76, 47.01], [2.91, 12.53, 47.01], [4.07, 13.92, 45.87], [4.07, 11.15, 45.87], [2.9, 9.76, 44.75], [5.24, 12.53, 44.75], [2.33, 12.53, 42.31], [5.8, 9.76, 42.31], [1.15, 11.15, 41.21], [1.15, 13.92, 41.21], [5.8, 12.53, 40.11], [2.34, 9.76, 40.11], [5.25, 9.76, 37.75], [2.88, 12.53, 37.75], [4.07, 13.92, 36.65], [4.07, 11.15, 36.65], [2.88, 9.76, 35.55], [5.26, 12.53, 35.54], [2.46, 12.51, 33.05], [0.02, 9.84, 33.19], [1.21, 11.14, 31.98], [1.23, 13.93, 32.02], [0.08, 12.56, 30.84], [2.28, 15.42, 30.91]], "largest_force_eV_per_A": 0.016}, "run_times": ["structure search with the learned potential PET-MAD and D3 (160 atoms): 220 s on 16 vCPUs (Intel Xeon).", "r²SCAN+rVV10 potentials and edges of a bulk crystal in our DFT code, 2 runs (4 to 6 atoms): 4 to 6 s each on 16 vCPUs (AMD EPYC).", "HSE06 band edges of a bulk crystal in our DFT code, 2 runs (4 to 6 atoms): 7 s each on 16 vCPUs (AMD EPYC).", "r²SCAN+rVV10 relaxation of a slab in our DFT code, 3 runs (72 to 160 atoms): 45 to 508 s each on 16 vCPUs (Intel Xeon).", "r²SCAN+rVV10 single point of a slab in our DFT code, 3 runs (72 to 160 atoms): 33 to 351 s each on 16 vCPUs (Intel Xeon)."]}